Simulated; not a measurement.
{"material": "Cmcm YGe(001) on P-4m2 Si₃Ge(210) [diamond structure (310)]", "family": "metals on semiconductors and insulators", "design": {"substrate": "Si3Ge", "film": "YGe", "fit": 1}, "method": "One abrupt interface between two stoichiometric slabs in vacuum, at 0 K, with the film strained to the substrate. Indices are on the axes of each space group's standard setting. Each crystal was relaxed beforehand in r²SCAN+rVV10 in VASP. The learned potential PET-MAD ranked its faces and endings, and with D3 chose the arrangement, and but for magnetic metals and some other magnets set the film's thinning and inner displacements and each slab's far face, which DFT holds as they are. r²SCAN+rVV10 in our DFT code (PAW, 480 eV, dipole correction) relaxed up to 6 Å on each side of the interface, and the same atoms of each slab alone, for up to three pairs of endings. The values are those of the pair with the highest work of separation less the cost of its two cuts, which is the potential's less what the bare slabs gain in DFT. Band edges are those of the unstrained bulk crystals in HSE06, plus any spin–orbit shift from r²SCAN in VASP, lined up by the atoms' potentials in each slab's middle, and followed to the interface along any field there.", "check_against_measurements": {"summary": "The barriers were compared with published measurements on 249 pairs, whatever face was measured and with a pair's two barriers related by its measured gap, and were 0.45 eV off for electrons and 0.53 for holes (root mean square), with the largest misses on wide gaps. Their differences between two substrates under one metal beat predicting none, though for electrons only narrowly without the gaps of over 5 eV, but those between two metals on one substrate didn't: they were 0.44 eV off against 0.38, though 70% of those measured at 0.2 eV or more had the right sign. The works were compared with those of 62 pairs, mostly from liquid drops on ceramics or glass and then raised by 28% (the median by which the solid metals' calculated surface energies exceed their liquids' measured surface tensions), and were 0.76 J/m² too high on average, most of all on nitrides, SiC and diamond, and their differences were worse than predicting none (1.04 against 0.54 J/m²). The dipole is unchecked. Where two metals' barriers were calculated to differ by 0.65 eV or more, the measured difference was typically a third of that, so a ranking of metals is the calculation's, and may not hold in real contacts. The 25 electron barriers that were calculated at 0.6 eV or less, with 1.5 eV or more for holes, were 0.5 eV too low on average. About a fifth of the library was added after this comparison: most of its magnets, ordered alloys and semimetals, every crystal of over 24 atoms, and those with Pr, Nd or a noble gas. Eleven electron barriers with those metals, seven of them Cr's, were then 0.77 eV off, or 0.43 without Cr on BN, which was 2.2 eV too low. Three more were stopped unfinished.", "properties": {"electron barrier": {"bar": "missed, with an error in a change of substrate of 0.63 eV, against a bar of 0.40 and 1.31 for predicting no change", "least_change_taken_as_resolved": "0.65 eV"}, "hole barrier": {"bar": "missed, with an error in a change of substrate of 0.80 eV, against a bar of 0.40 and 1.71 for predicting no change", "least_change_taken_as_resolved": "0.8 eV"}}, "failed": {"a barrier's change between two metals on one substrate": "an error of 0.44 eV, against a bar of 0.40 and 0.38 for predicting no change", "work of separation": "an error in a change of 1.04 J/m², against a bar of 0.45 and 0.54 for predicting no change"}}, "known_limit": "Against measurements of liquid metals on crystals with a gap, this method's works of separation did worse than predicting no change. They are those of ideal, clean faces, and can be many times the measured ones, above all on diamond, SiC and nitrides.", "warnings": ["Under this face, Si₃Ge's ordered cell has planes with unlike shares of Si and Ge, where a random alloy's are alike. So its bare levels and the values belong to this ordering and ending, and needn't be the alloy's.", "Si₃Ge is a small ordered cell, which stands for a crystal whose mixed atoms are usually disordered. Its gap and band edges may differ from a random one's by a few tenths of an eV.", "Nothing tests how far the two crystals would react in time, or whether this interface could be grown. Other faces, endings or oxygen contents can give very different values."], "caution": "Some of these results are doubtful; see the notes after them.", "substrate": {"formula": "Si3Ge", "space_group": "P-4m2", "lattice_lengths_A": [3.868, 3.868, 5.496], "face": "(210)", "cells_in_the_ending": 1, "outer_planes_before_relaxing": "Si, SiGe at 0.9 Å, Si₂ at 1.7 Å, SiGe at 2.6 Å (the cut goes through a plane of Si₂, and leaves it partly filled, with Si)", "on_the_relaxed_bare_face": "each element's outermost atom lies at a depth of 0.0 Å for Si and 1.1 Å for Ge", "hse06_gap_eV": 0.82, "r2scan_rvv10_gap_without_spin_orbit_coupling_eV": 0.47, "spin_orbit_coupling_included": true, "bare_ionisation_energy_eV": 5.1, "bare_electron_affinity_eV": 4.27}, "film": {"formula": "YGe", "space_group": "Cmcm", "lattice_lengths_A": [4.276, 10.685, 3.942], "face": "(001)", "cells_in_the_ending": 1, "outer_planes_before_relaxing": "YGe, YGe at 2.0 Å", "on_the_relaxed_bare_face": "each element's outermost atom lies at a depth of 0.0 Å for Ge and 0.1 Å for Y", "note": "The lattice lengths are the unstrained crystal's, and the bare levels the strained film's.", "bare_work_function_eV": 3.34}, "fit": "4 cells of YGe(001) on 2 of Si₃Ge(210), with [100] along [1-20], in 95.1 Å² and 164 atoms; the film is strained by +2.9% and +1.1% in the plane and −0.8% along its normal", "values": {"electron_barrier_eV": 0.4, "hole_barrier_eV": 0.42, "work_of_separation_J_per_m2": 1.91, "shortest_distance_across_A": 2.45, "interface_dipole_eV": -1.33}, "standard_errors": {}, "definitions": {"electron_barrier_eV": "The substrate's conduction edge less the Fermi level.", "hole_barrier_eV": "The Fermi level less the substrate's valence edge.", "work_of_separation_J_per_m2": "The energy to part the interface into two relaxed slabs, with the film still strained.", "shortest_distance_across_A": "The shortest distance between an atom of the substrate and one of the film.", "interface_dipole_eV": "How far joining raises the film's levels against the substrate's, from where a common vacuum level puts them."}, "search": ["the learned potential PET-MAD, with D3's dispersion, relaxed 32 placings, and has a work of separation of 2.05 J/m² for this one", "Si₃Ge ends, before relaxing and in one cell of its face, in Si, SiGe at 0.9 Å, Si₂ at 1.7 Å, SiGe at 2.6 Å (the cut goes through a plane of Si₂, and leaves it partly filled, with Si)", "YGe ends, before relaxing and in one cell of its face, in YGe, YGe at 2.0 Å", "Si₃Ge's indices are on its ordered cell's axes, and its (210) is the (310) face of its parent diamond structure", "the far face of Si₃Ge, away from the interface, is capped with hydrogen, which the count of atoms includes"], "other_endings": [], "bonding": "shortest distance across 2.45 Å (Ge–Si, the film's atom first); contacts within 1.17 times their covalent radii and 0.7 Å of both atoms' shortest: Ge–Si 4.2 per nm² at 2.45–2.52 Å, Ge–Ge 2.1 per nm² at 2.46–2.50 Å, Y–Si 10.5 per nm² at 2.73–3.19 Å", "structure": {"cell_A": [[0.0, 8.649, 0.0], [-10.992, 0.0, 0.0], [0.0, 0.0, 48.0]], "symbols": "Si Ge Si Si Si Ge Si Si Si Ge Si Si Si Ge Si Si Si Ge Si Si Si Ge Si Si Si Ge Si Si Si Ge Si Si Si Ge Si Si Si Ge Si Si Si Ge Si Si Si Ge Si Si Si Ge Si Si H H H H H H Si Ge Si Si Si Ge Si Si Si Ge Si Si Si Ge Si Si Si Ge Si Si Si Ge Si Si Si Ge Si Si Si Ge Si Si Si Ge Si Si Si Ge Si Si Si Ge Si Si Si Ge Si Si Si Ge Si Si H H H H H H Y Ge Y Ge Y Ge Y Ge Y Ge Y Ge Y Ge Y Ge Y Ge Y Ge Y Ge Y Ge Y Ge Y Ge Y Ge Y Ge Y Ge Y Ge Y Ge Y Ge Y Ge Y Ge Y Ge Y Ge", "substrate_atoms": 116, "positions_from_the_learned_potential_A": [[-2.5, 4.6, 7.79], [-5.39, 1.83, 8.65], [-4.1, 6.06, 8.69], [-2.81, 7.75, 9.61], [-1.4, 3.45, 9.52], [-5.5, 5.16, 10.4], [-4.1, 0.88, 10.41], [-2.75, 2.6, 11.26], [-1.4, 6.9, 11.28], [-5.51, 0.0, 12.13], [-4.08, 4.33, 12.13], [-2.74, 6.05, 13.01], [-1.41, 1.73, 12.99], [-5.5, 3.46, 13.86], [-4.09, 7.78, 13.86], [-2.75, 0.86, 14.73], [-1.4, 5.19, 14.73], [-5.5, 6.92, 15.59], [-4.09, 2.59, 15.59], [-2.75, 4.32, 16.46], [-1.4, 0.0, 16.46], [-5.5, 1.73, 17.32], [-4.09, 6.05, 17.32], [-2.75, 7.78, 18.19], [-1.4, 3.46, 18.19], [-5.5, 5.19, 19.05], [-4.09, 0.86, 19.05], [-2.75, 2.59, 19.92], [-1.4, 6.92, 19.92], [-5.5, 0.0, 20.78], [-4.09, 4.32, 20.78], [-2.75, 6.05, 21.65], [-1.4, 1.73, 21.65], [-5.5, 3.46, 22.51], [-4.09, 7.78, 22.51], [-2.75, 0.86, 23.38], [-1.4, 5.19, 23.38], [-5.5, 6.92, 24.24], [-4.09, 2.59, 24.24], [-2.79, 4.35, 25.07], [-1.4, 8.64, 25.12], [-5.5, 1.73, 26.0], [-4.12, 6.05, 26.02], [-2.67, 7.71, 26.88], [-1.42, 3.53, 26.78], [-5.6, 5.18, 27.73], [-3.95, 0.84, 27.63], [-2.77, 2.67, 28.5], [-1.55, 6.94, 28.85], [-5.42, 8.5, 29.21], [-4.21, 4.24, 29.41], [-0.81, 2.46, 29.97], [-1.47, 5.46, 7.15], [-3.02, 3.71, 6.72], [-6.07, 0.76, 7.8], [-4.45, 2.55, 7.69], [-4.95, 6.64, 7.61], [-1.96, 8.23, 8.49], [-8.0, 4.6, 7.79], [-10.89, 1.83, 8.65], [-9.6, 6.06, 8.69], [-8.3, 7.75, 9.61], [-6.9, 3.45, 9.52], [-0.0, 5.16, 10.4], [-9.6, 0.88, 10.41], [-8.24, 2.6, 11.26], [-6.89, 6.9, 11.28], [-0.01, 0.0, 12.13], [-9.58, 4.33, 12.13], [-8.24, 6.05, 13.01], [-6.91, 1.73, 12.99], [0.0, 3.46, 13.86], [-9.59, 7.78, 13.86], [-8.24, 0.86, 14.73], [-6.9, 5.19, 14.73], [0.0, 6.92, 15.59], [-9.59, 2.59, 15.59], [-8.24, 4.32, 16.46], [-6.9, 0.0, 16.46], [0.0, 1.73, 17.32], [-9.59, 6.05, 17.32], [-8.24, 7.78, 18.19], [-6.9, 3.46, 18.19], [0.0, 5.19, 19.05], [-9.59, 0.86, 19.05], [-8.24, 2.59, 19.92], [-6.9, 6.92, 19.92], [0.0, 0.0, 20.78], [-9.59, 4.32, 20.78], [-8.24, 6.05, 21.65], [-6.9, 1.73, 21.65], [0.0, 3.46, 22.51], [-9.59, 7.78, 22.51], [-8.24, 0.86, 23.38], [-6.9, 5.19, 23.38], [0.0, 6.92, 24.24], [-9.59, 2.59, 24.24], [-8.27, 4.33, 25.1], [-6.89, 8.65, 25.1], [-0.0, 1.75, 25.97], [-9.59, 6.08, 25.99], [-8.2, 7.77, 26.83], [-6.95, 3.46, 26.84], [-0.1, 5.34, 27.7], [-9.52, 0.89, 27.65], [-8.24, 2.61, 28.61], [-7.07, 6.82, 28.68], [-10.98, 0.12, 29.34], [-10.12, 4.01, 29.41], [-6.83, 1.43, 30.2], [-6.97, 5.46, 7.15], [-8.51, 3.71, 6.72], [-0.57, 0.76, 7.8], [-9.94, 2.55, 7.69], [-10.45, 6.64, 7.61], [-7.45, 8.23, 8.49], [-5.82, 1.01, 41.2], [-9.23, 1.01, 41.28], [-8.38, 3.17, 39.3], [-5.32, 3.17, 39.26], [-5.89, 1.01, 37.28], [-8.94, 1.01, 37.27], [-8.32, 3.18, 35.36], [-5.25, 3.17, 35.29], [-5.89, 1.01, 33.31], [-8.83, 0.97, 33.53], [-8.39, 3.15, 31.6], [-5.35, 3.17, 31.28], [-0.33, 7.5, 41.2], [-3.73, 7.49, 41.28], [-2.88, 1.01, 39.3], [-10.82, 1.01, 39.26], [-0.4, 7.49, 37.28], [-3.45, 7.49, 37.27], [-2.83, 1.03, 35.32], [-10.77, 1.0, 35.34], [-0.37, 7.45, 33.44], [-3.34, 7.58, 33.31], [-2.95, 1.0, 31.17], [-10.67, 0.94, 31.64], [-5.82, 5.33, 41.2], [-9.23, 5.33, 41.28], [-8.38, 7.49, 39.3], [-5.32, 7.5, 39.26], [-5.89, 5.33, 37.28], [-8.94, 5.33, 37.27], [-8.3, 7.47, 35.38], [-5.28, 7.5, 35.33], [-5.86, 5.33, 33.33], [-8.86, 5.38, 33.37], [-8.36, 7.6, 31.28], [-5.08, 7.35, 31.43], [-0.33, 3.17, 41.2], [-3.73, 3.17, 41.28], [-2.88, 5.33, 39.3], [-10.82, 5.33, 39.26], [-0.4, 3.17, 37.28], [-3.45, 3.17, 37.27], [-2.83, 5.33, 35.3], [-10.78, 5.32, 35.35], [-0.43, 3.17, 33.33], [-3.4, 3.18, 33.27], [-2.62, 5.45, 31.33], [-10.52, 5.4, 31.44]], "relaxed_positions_A": [[-2.5, 4.6, 7.79], [-5.39, 1.83, 8.65], [-4.1, 6.06, 8.69], [-2.81, 7.75, 9.61], [-1.4, 3.45, 9.52], [-5.5, 5.16, 10.4], [-4.1, 0.88, 10.41], [-2.75, 2.6, 11.26], [-1.4, 6.9, 11.28], [-5.51, 0.0, 12.13], [-4.08, 4.33, 12.13], [-2.74, 6.05, 13.01], [-1.41, 1.73, 12.99], [-5.5, 3.46, 13.86], [-4.09, 7.78, 13.86], [-2.75, 0.86, 14.73], [-1.4, 5.19, 14.73], [-5.5, 6.92, 15.59], [-4.09, 2.59, 15.59], [-2.75, 4.32, 16.46], [-1.4, 0.0, 16.46], [-5.5, 1.73, 17.32], [-4.09, 6.05, 17.32], [-2.75, 7.78, 18.19], [-1.4, 3.46, 18.19], [-5.5, 5.19, 19.05], [-4.09, 0.86, 19.05], [-2.75, 2.59, 19.92], [-1.4, 6.92, 19.92], [-5.5, 0.0, 20.78], [-4.09, 4.32, 20.78], [-2.75, 6.05, 21.65], [-1.4, 1.73, 21.65], [-5.5, 3.46, 22.51], [-4.09, 7.78, 22.51], [-2.75, 0.86, 23.38], [-1.4, 5.19, 23.38], [-5.5, 6.92, 24.24], [-4.09, 2.59, 24.24], [-2.78, 4.34, 25.08], [-1.38, 8.65, 25.12], [-5.5, 1.73, 26.0], [-4.12, 6.05, 26.01], [-2.65, 7.7, 26.88], [-1.4, 3.52, 26.78], [-5.59, 5.21, 27.72], [-3.95, 0.81, 27.63], [-2.77, 2.66, 28.48], [-1.55, 6.92, 28.86], [-5.42, 8.45, 29.23], [-4.16, 4.29, 29.36], [-0.82, 2.51, 29.98], [-1.47, 5.46, 7.15], [-3.02, 3.71, 6.72], [-6.07, 0.76, 7.8], [-4.45, 2.55, 7.69], [-4.95, 6.64, 7.61], [-1.96, 8.23, 8.49], [-8.0, 4.6, 7.79], [-10.89, 1.83, 8.65], [-9.6, 6.06, 8.69], [-8.3, 7.75, 9.61], [-6.9, 3.45, 9.52], [-0.0, 5.16, 10.4], [-9.6, 0.88, 10.41], [-8.24, 2.6, 11.26], [-6.89, 6.9, 11.28], [-0.01, 0.0, 12.13], [-9.58, 4.33, 12.13], [-8.24, 6.05, 13.01], [-6.91, 1.73, 12.99], [0.0, 3.46, 13.86], [-9.59, 7.78, 13.86], [-8.24, 0.86, 14.73], [-6.9, 5.19, 14.73], [0.0, 6.92, 15.59], [-9.59, 2.59, 15.59], [-8.24, 4.32, 16.46], [-6.9, 0.0, 16.46], [0.0, 1.73, 17.32], [-9.59, 6.05, 17.32], [-8.24, 7.78, 18.19], [-6.9, 3.46, 18.19], [0.0, 5.19, 19.05], [-9.59, 0.86, 19.05], [-8.24, 2.59, 19.92], [-6.9, 6.92, 19.92], [0.0, 0.0, 20.78], [-9.59, 4.32, 20.78], [-8.24, 6.05, 21.65], [-6.9, 1.73, 21.65], [0.0, 3.46, 22.51], [-9.59, 7.78, 22.51], [-8.24, 0.86, 23.38], [-6.9, 5.19, 23.38], [0.0, 6.92, 24.24], [-9.59, 2.59, 24.24], [-8.27, 4.33, 25.11], [-6.88, 8.65, 25.1], [0.01, 1.76, 25.98], [-9.59, 6.09, 25.98], [-8.19, 7.79, 26.83], [-6.93, 3.47, 26.85], [-0.09, 5.33, 27.69], [-9.5, 0.91, 27.68], [-8.19, 2.61, 28.65], [-7.1, 6.81, 28.67], [-11.02, 0.14, 29.32], [-10.1, 4.02, 29.41], [-6.68, 1.46, 30.28], [-6.97, 5.46, 7.15], [-8.51, 3.71, 6.72], [-0.57, 0.76, 7.8], [-9.94, 2.55, 7.69], [-10.45, 6.64, 7.61], [-7.45, 8.23, 8.49], [-5.85, 1.0, 41.21], [-9.25, 1.0, 41.29], [-8.41, 3.16, 39.31], [-5.35, 3.17, 39.26], [-5.92, 1.0, 37.28], [-8.97, 1.0, 37.28], [-8.38, 3.18, 35.35], [-5.36, 3.15, 35.31], [-5.88, 0.98, 33.3], [-8.89, 0.95, 33.52], [-8.37, 3.15, 31.62], [-5.32, 3.31, 31.28], [-0.35, 7.49, 41.21], [-3.76, 7.49, 41.29], [-2.91, 1.0, 39.31], [-10.84, 1.0, 39.26], [-0.42, 7.49, 37.28], [-3.47, 7.49, 37.28], [-2.88, 1.02, 35.33], [-10.82, 1.0, 35.34], [-0.39, 7.46, 33.39], [-3.35, 7.59, 33.28], [-2.92, 0.94, 31.11], [-10.67, 0.96, 31.61], [-5.85, 5.33, 41.21], [-9.25, 5.33, 41.29], [-8.41, 7.49, 39.31], [-5.35, 7.49, 39.26], [-5.92, 5.33, 37.28], [-8.97, 5.33, 37.28], [-8.35, 7.47, 35.38], [-5.36, 7.5, 35.35], [-5.88, 5.35, 33.36], [-8.85, 5.38, 33.35], [-8.31, 7.56, 31.29], [-5.1, 7.32, 31.43], [-0.35, 3.17, 41.21], [-3.76, 3.16, 41.29], [-2.91, 5.32, 39.31], [-10.84, 5.33, 39.26], [-0.42, 3.16, 37.28], [-3.47, 3.16, 37.28], [-2.88, 5.33, 35.28], [-10.88, 5.31, 35.35], [-0.47, 3.17, 33.28], [-3.49, 3.14, 33.22], [-2.62, 5.48, 31.31], [-10.51, 5.4, 31.42]], "largest_force_eV_per_A": 0.02}, "notes_on_the_results": {"warnings": ["Si₃Ge's bare levels, and so the dipole, are those of its partly filled plane, and may be far from a real surface's. So may the line-up, where the crystals hardly bond."]}, "run_times": ["structure search with the learned potential PET-MAD and D3 (164 atoms): 274 s on 16 vCPUs (Intel Xeon).", "r²SCAN+rVV10 potentials and edges of a bulk crystal in our DFT code (4 atoms): 4 s on 16 vCPUs (AMD EPYC).", "HSE06 band edges of a bulk crystal in our DFT code (4 atoms): 7 s on 16 vCPUs (AMD EPYC).", "r²SCAN+rVV10 relaxation of a slab in our DFT code, 3 runs (48 to 164 atoms): 66 to 302 s each on 16 vCPUs (Intel Xeon).", "r²SCAN+rVV10 single point of a slab in our DFT code (164 atoms): 273 s on 60 vCPUs (Intel Xeon).", "r²SCAN+rVV10 single point of a slab in our DFT code, 2 runs (48 to 116 atoms): 52 to 156 s each on 16 vCPUs (Intel Xeon)."]}